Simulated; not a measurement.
{"material": "P6₃/mmc K₃Bi(10-10) on P3₁21 Te(10-10)", "family": "junctions of semiconductors and insulators", "design": {"substrate": "Te", "film": "K3Bi", "fit": 1}, "method": "One abrupt interface between two stoichiometric slabs in vacuum, at 0 K, with the film strained to the substrate. Indices are on the axes of each space group's standard setting. Each crystal was relaxed beforehand in r²SCAN+rVV10 in VASP. The learned potential PET-MAD ranked its faces and endings, and with D3 chose the arrangement, and but for magnetic metals and some other magnets set the film's thinning and inner displacements and each slab's far face, which DFT holds as they are. r²SCAN+rVV10 in our DFT code (PAW, 480 eV, dipole correction) relaxed up to 6 Å on each side of the interface, and the same atoms of each slab alone, for up to three pairs of endings. The values are those of the pair with the highest work of separation less the cost of its two cuts, which is the potential's less what the bare slabs gain in DFT. Band edges are those of the unstrained bulk crystals in HSE06, plus any spin–orbit shift, lined up by the atoms' potentials in each slab's middle, and followed to the interface along any field there. The spin–orbit shifts of Te and K₃Bi are HSE06's own, on that build. They're how far the whole zone's edges move, against the mean potential, when the coupling is turned on.", "check_against_measurements": {"summary": "The valence offsets were compared with published measurements on 103 pairs, whatever face was measured, and the conduction offsets on 40, many of them derived from measured gaps. They were 0.91 and 0.93 eV off (root mean square). Half of the valence offsets were within 0.38 eV, but 19 missed by over 1 eV, and the worst by 3.9 eV. Sorted afterwards, those with a face that is said to be made neutral by a partly filled plane, or with a warning of a field, did no better than predicting no change, and those with a gap of over 6 eV were about 1.2 eV off. The work and the dipole are unchecked. About a fifth of the library was added after this comparison: most of its magnets, ordered alloys and semimetals, every crystal of over 24 atoms, and those with Pr, Nd or a noble gas.", "properties": {"valence offset": {"bar": "missed, with a mean error in a change of 0.92 eV, against a bar of 0.35 and 1.76 for predicting no change", "least_change_taken_as_resolved": "0.95 eV"}, "conduction offset": {"bar": "missed, with a mean error in a change of 0.70 eV, against a bar of 0.35 and 1.42 for predicting no change", "least_change_taken_as_resolved": "0.95 eV"}}}, "warnings": ["Nothing tests how far the two crystals would react in time, or whether this interface could be grown. Other faces, endings or oxygen contents can give very different values."], "caution": "Some of these results are doubtful; see the notes after them.", "substrate": {"formula": "Te", "space_group": "P3_121", "lattice_lengths_A": [4.467, 4.467, 5.95], "face": "(10-10)", "cells_in_the_ending": 1, "outer_planes_before_relaxing": "Te, Te at 1.0 Å, Te at 2.1 Å", "hse06_gap_eV": 0.36, "r2scan_rvv10_gap_without_spin_orbit_coupling_eV": 0.34, "spin_orbit_coupling_included": true, "bare_ionisation_energy_eV": 4.67, "bare_electron_affinity_eV": 4.31}, "film": {"formula": "K3Bi", "space_group": "P6_3/mmc", "lattice_lengths_A": [6.129, 6.129, 10.856], "face": "(10-10)", "cells_in_the_ending": 1, "outer_planes_before_relaxing": "K, K₂Bi at 1.8 Å (the cut goes through a plane of K₂, and leaves it partly filled, with K)", "on_the_relaxed_bare_face": "each element's outermost atom lies at a depth of 0.0 Å for K and 1.9 Å for Bi", "note": "The lattice lengths are the unstrained crystal's, and the bare levels the strained film's.", "hse06_gap_eV": 0.06, "r2scan_rvv10_gap_without_spin_orbit_coupling_eV": 0.44, "spin_orbit_coupling_included": true, "bare_ionisation_energy_eV": 2.18, "bare_electron_affinity_eV": 2.12}, "fit": "2 cells of K₃Bi(10-10) on 5 of Te(10-10), with [1-210] along [0001], in 132.9 Å² and 170 atoms; the film is strained by +2.9% and −2.9% in the plane and +0.5% along its normal", "values": {"valence_offset_eV": 0.38, "conduction_offset_eV": 0.09, "work_of_separation_J_per_m2": 0.68, "shortest_distance_across_A": 2.86, "interface_dipole_eV": -2.1, "alignment": "a broken gap (type III), with the lower conduction edge in Te and the higher valence edge in K₃Bi"}, "standard_errors": {}, "definitions": {"valence_offset_eV": "The film's valence edge less the substrate's.", "conduction_offset_eV": "The film's conduction edge less the substrate's.", "work_of_separation_J_per_m2": "The energy to part the interface into two relaxed slabs, with the film still strained.", "shortest_distance_across_A": "The shortest distance between an atom of the substrate and one of the film.", "interface_dipole_eV": "How far joining raises the film's levels against the substrate's, from where a common vacuum level puts them."}, "search": ["the learned potential PET-MAD, with D3's dispersion, relaxed 32 placings, and has a work of separation of 0.77 J/m² for this one", "Te ends, before relaxing and in one cell of its face, in Te, Te at 1.0 Å, Te at 2.1 Å", "K₃Bi ends, before relaxing and in one cell of its face, in K, K₂Bi at 1.8 Å (the cut goes through a plane of K₂, and leaves it partly filled, with K)"], "other_endings": [], "bonding": "shortest distance across 2.86 Å (Bi–Te, the film's atom first); contacts within 1.17 times their covalent radii and 0.7 Å of both atoms' shortest: Bi–Te 1.5 per nm² at 2.86–2.87 Å, K–Te 15.8 per nm² at 3.27–3.96 Å", "structure": {"cell_A": [[0.0, 5.95, 0.0], [-22.333, 0.0, 0.0], [0.0, 0.0, 64.0]], "symbols": "Te Te Te Te Te Te Te Te Te Te Te Te Te Te Te Te Te Te Te Te Te Te Te Te Te Te Te Te Te Te Te Te Te Te Te Te Te Te Te Te Te Te Te Te Te Te Te Te Te Te Te Te Te Te Te Te Te Te Te Te Te Te Te Te Te Te Te Te Te Te Te Te Te Te Te Te Te Te Te Te Te Te Te Te Te Te Te Te Te Te K K K Bi K K Bi K K K K Bi K K Bi K K K K Bi K K Bi K K K K Bi K K Bi K K K K Bi K K Bi K K K K Bi K K Bi K K K K Bi K K Bi K K K K Bi K K Bi K K K K Bi K K Bi K K K K Bi K K Bi K", "substrate_atoms": 90, "positions_from_the_learned_potential_A": [[-15.12, 5.84, 7.28], [-16.8, 1.9, 8.19], [-15.05, 3.88, 9.31], [-17.29, 5.94, 11.2], [-14.58, 1.98, 12.22], [-17.27, 3.97, 13.24], [-15.04, 0.0, 15.06], [-16.82, 1.98, 16.08], [-15.04, 3.97, 17.11], [-17.27, 0.0, 18.93], [-14.58, 1.98, 19.95], [-17.27, 3.97, 20.98], [-15.04, 0.0, 22.79], [-16.82, 1.98, 23.82], [-15.13, 4.03, 24.88], [-17.45, 0.12, 26.7], [-15.16, 2.06, 28.0], [-17.62, 4.12, 28.79], [-10.65, 5.84, 7.28], [-12.33, 1.9, 8.19], [-10.58, 3.88, 9.31], [-12.83, 5.94, 11.2], [-10.12, 1.98, 12.22], [-12.81, 3.97, 13.24], [-10.57, 0.0, 15.06], [-12.35, 1.98, 16.08], [-10.57, 3.97, 17.11], [-12.81, 0.0, 18.93], [-10.12, 1.98, 19.95], [-12.81, 3.97, 20.98], [-10.57, 0.0, 22.79], [-12.35, 1.98, 23.82], [-10.61, 3.98, 24.86], [-13.22, 0.13, 27.22], [-9.21, 1.96, 27.78], [-13.51, 4.1, 29.19], [-6.18, 5.84, 7.28], [-7.86, 1.9, 8.19], [-6.12, 3.88, 9.31], [-8.36, 5.94, 11.2], [-5.65, 1.98, 12.22], [-8.34, 3.97, 13.24], [-6.11, 0.0, 15.06], [-7.88, 1.98, 16.08], [-6.11, 3.97, 17.11], [-8.34, 0.0, 18.93], [-5.65, 1.98, 19.95], [-8.34, 3.97, 20.98], [-6.11, 0.0, 22.79], [-7.88, 1.98, 23.82], [-6.09, 3.92, 24.8], [-7.81, 5.7, 26.83], [-5.29, 1.93, 27.79], [-8.5, 1.92, 30.54], [-1.72, 5.84, 7.28], [-3.4, 1.9, 8.19], [-1.65, 3.88, 9.31], [-3.89, 5.94, 11.2], [-1.18, 1.98, 12.22], [-3.87, 3.97, 13.24], [-1.64, 0.0, 15.06], [-3.42, 1.98, 16.08], [-1.64, 3.97, 17.11], [-3.87, 0.0, 18.93], [-1.18, 1.98, 19.95], [-3.87, 3.97, 20.98], [-1.64, 0.0, 22.79], [-3.42, 1.98, 23.82], [-1.56, 3.97, 24.87], [-3.63, 5.93, 26.44], [-1.21, 0.91, 28.4], [-3.39, 3.94, 28.48], [-19.58, 5.84, 7.28], [-21.26, 1.9, 8.19], [-19.52, 3.88, 9.31], [-21.76, 5.94, 11.2], [-19.05, 1.98, 12.22], [-21.74, 3.97, 13.24], [-19.51, 0.0, 15.06], [-21.28, 1.98, 16.08], [-19.51, 3.97, 17.11], [-21.74, 0.0, 18.93], [-19.05, 1.98, 19.95], [-21.74, 3.97, 20.98], [-19.51, 0.0, 22.79], [-21.28, 1.98, 23.82], [-19.56, 3.98, 24.82], [-21.59, 5.51, 26.76], [-19.47, 1.81, 27.69], [-0.02, 2.35, 30.53], [-4.96, 1.27, 56.72], [-8.63, 4.23, 54.95], [-12.46, 4.23, 54.96], [-4.96, 4.24, 54.8], [-6.83, 1.25, 53.13], [-3.11, 1.26, 53.12], [-10.54, 1.25, 53.36], [-4.96, 4.23, 51.31], [-10.55, 4.22, 51.44], [-8.69, 1.25, 49.61], [-12.41, 1.25, 49.61], [-4.96, 1.25, 49.57], [-6.82, 4.22, 47.82], [-3.1, 4.23, 47.82], [-10.54, 4.23, 47.86], [-4.97, 1.25, 46.04], [-10.55, 1.25, 46.05], [-8.69, 4.22, 44.27], [-12.41, 4.22, 44.27], [-4.96, 4.23, 44.23], [-6.82, 1.25, 42.48], [-3.1, 1.25, 42.48], [-10.54, 1.25, 42.52], [-4.97, 4.23, 40.7], [-10.55, 4.22, 40.71], [-8.69, 1.25, 38.93], [-12.41, 1.25, 38.93], [-4.96, 1.25, 38.9], [-6.82, 4.22, 37.15], [-3.1, 4.23, 37.15], [-10.54, 4.23, 37.18], [-5.17, 1.3, 35.14], [-10.64, 1.25, 35.51], [-8.47, 4.18, 33.37], [-12.57, 4.0, 32.93], [-4.74, 4.29, 33.58], [-6.39, 4.86, 29.97], [-3.65, 1.42, 31.21], [-10.67, 0.99, 32.16], [-10.28, 4.93, 29.09], [-16.12, 1.27, 56.72], [-19.8, 4.23, 54.95], [-1.29, 4.23, 54.96], [-16.13, 4.24, 54.8], [-17.99, 1.25, 53.13], [-14.28, 1.26, 53.12], [-21.71, 1.25, 53.36], [-16.13, 4.23, 51.31], [-21.71, 4.22, 51.44], [-19.85, 1.25, 49.61], [-1.24, 1.25, 49.61], [-16.13, 1.25, 49.57], [-17.99, 4.22, 47.82], [-14.27, 4.23, 47.82], [-21.71, 4.23, 47.86], [-16.13, 1.25, 46.04], [-21.71, 1.25, 46.05], [-19.85, 4.22, 44.27], [-1.24, 4.22, 44.27], [-16.13, 4.23, 44.23], [-17.99, 1.25, 42.48], [-14.27, 1.25, 42.48], [-21.71, 1.25, 42.52], [-16.13, 4.23, 40.7], [-21.71, 4.22, 40.71], [-19.85, 1.25, 38.93], [-1.24, 1.25, 38.93], [-16.13, 1.25, 38.9], [-17.99, 4.22, 37.15], [-14.27, 4.23, 37.15], [-21.71, 4.23, 37.18], [-16.18, 1.16, 35.13], [-0.48, 1.26, 35.6], [-19.66, 4.03, 33.86], [-1.27, 4.25, 33.09], [-16.07, 4.11, 33.42], [-17.87, 1.38, 31.13], [-14.34, 0.91, 31.22], [-21.13, 1.0, 32.75], [-20.7, 5.14, 29.86]], "relaxed_positions_A": [[-15.12, 5.84, 7.28], [-16.8, 1.9, 8.19], [-15.05, 3.88, 9.31], [-17.29, 5.94, 11.2], [-14.58, 1.98, 12.22], [-17.27, 3.97, 13.24], [-15.04, 0.0, 15.06], [-16.82, 1.98, 16.08], [-15.04, 3.97, 17.11], [-17.27, 0.0, 18.93], [-14.58, 1.98, 19.95], [-17.27, 3.97, 20.98], [-15.04, 0.0, 22.79], [-16.82, 1.98, 23.82], [-15.12, 4.01, 24.87], [-17.47, 0.02, 26.73], [-15.14, 2.03, 27.88], [-17.59, 4.04, 28.84], [-10.65, 5.84, 7.28], [-12.33, 1.9, 8.19], [-10.58, 3.88, 9.31], [-12.83, 5.94, 11.2], [-10.12, 1.98, 12.22], [-12.81, 3.97, 13.24], [-10.57, 0.0, 15.06], [-12.35, 1.98, 16.08], [-10.57, 3.97, 17.11], [-12.81, 0.0, 18.93], [-10.12, 1.98, 19.95], [-12.81, 3.97, 20.98], [-10.57, 0.0, 22.79], [-12.35, 1.98, 23.82], [-10.59, 3.99, 24.86], [-13.17, 0.12, 27.05], [-9.24, 2.0, 27.82], [-13.54, 4.13, 29.04], [-6.18, 5.84, 7.28], [-7.86, 1.9, 8.19], [-6.12, 3.88, 9.31], [-8.36, 5.94, 11.2], [-5.65, 1.98, 12.22], [-8.34, 3.97, 13.24], [-6.11, 0.0, 15.06], [-7.88, 1.98, 16.08], [-6.11, 3.97, 17.11], [-8.34, 0.0, 18.93], [-5.65, 1.98, 19.95], [-8.34, 3.97, 20.98], [-6.11, 0.0, 22.79], [-7.88, 1.98, 23.82], [-6.07, 3.92, 24.81], [-7.89, 5.73, 26.84], [-5.46, 1.82, 27.63], [-8.54, 1.93, 30.6], [-1.72, 5.84, 7.28], [-3.4, 1.9, 8.19], [-1.65, 3.88, 9.31], [-3.89, 5.94, 11.2], [-1.18, 1.98, 12.22], [-3.87, 3.97, 13.24], [-1.64, 0.0, 15.06], [-3.42, 1.98, 16.08], [-1.64, 3.97, 17.11], [-3.87, 0.0, 18.93], [-1.18, 1.98, 19.95], [-3.87, 3.97, 20.98], [-1.64, 0.0, 22.79], [-3.42, 1.98, 23.82], [-1.54, 3.98, 24.85], [-3.7, 5.89, 26.4], [-1.24, 0.98, 28.3], [-3.56, 3.89, 28.42], [-19.58, 5.84, 7.28], [-21.26, 1.9, 8.19], [-19.52, 3.88, 9.31], [-21.76, 5.94, 11.2], [-19.05, 1.98, 12.22], [-21.74, 3.97, 13.24], [-19.51, 0.0, 15.06], [-21.28, 1.98, 16.08], [-19.51, 3.97, 17.11], [-21.74, 0.0, 18.93], [-19.05, 1.98, 19.95], [-21.74, 3.97, 20.98], [-19.51, 0.0, 22.79], [-21.28, 1.98, 23.82], [-19.52, 3.96, 24.81], [-21.64, 5.53, 26.74], [-19.48, 1.74, 27.67], [-0.01, 2.37, 30.46], [-4.98, 1.28, 56.73], [-8.66, 4.23, 54.96], [-12.48, 4.24, 54.96], [-4.98, 4.25, 54.81], [-6.85, 1.26, 53.14], [-3.13, 1.26, 53.13], [-10.57, 1.26, 53.37], [-4.98, 4.24, 51.32], [-10.57, 4.23, 51.45], [-8.71, 1.25, 49.61], [-12.43, 1.25, 49.61], [-4.98, 1.26, 49.58], [-6.85, 4.23, 47.83], [-3.12, 4.23, 47.83], [-10.57, 4.23, 47.86], [-4.99, 1.26, 46.04], [-10.57, 1.25, 46.06], [-8.71, 4.23, 44.27], [-12.43, 4.23, 44.28], [-4.98, 4.23, 44.24], [-6.85, 1.25, 42.49], [-3.12, 1.26, 42.49], [-10.57, 1.26, 42.52], [-4.99, 4.23, 40.71], [-10.57, 4.23, 40.72], [-8.71, 1.25, 38.94], [-12.43, 1.25, 38.94], [-4.98, 1.26, 38.9], [-6.85, 4.23, 37.15], [-3.12, 4.23, 37.15], [-10.57, 4.23, 37.19], [-5.23, 1.29, 35.15], [-10.6, 1.25, 35.52], [-8.52, 4.19, 33.4], [-12.51, 4.0, 33.21], [-4.84, 4.28, 33.46], [-6.45, 4.87, 30.05], [-3.65, 1.39, 31.25], [-10.77, 0.98, 32.14], [-10.3, 4.95, 29.19], [-16.15, 1.28, 56.73], [-19.82, 4.23, 54.96], [-1.32, 4.24, 54.96], [-16.15, 4.25, 54.81], [-18.01, 1.26, 53.14], [-14.3, 1.26, 53.13], [-21.73, 1.26, 53.37], [-16.15, 4.24, 51.32], [-21.73, 4.23, 51.45], [-19.87, 1.25, 49.61], [-1.26, 1.25, 49.61], [-16.15, 1.26, 49.58], [-18.01, 4.23, 47.83], [-14.29, 4.23, 47.83], [-21.73, 4.23, 47.86], [-16.15, 1.26, 46.04], [-21.73, 1.25, 46.06], [-19.87, 4.23, 44.27], [-1.26, 4.23, 44.28], [-16.15, 4.23, 44.24], [-18.01, 1.25, 42.49], [-14.29, 1.26, 42.49], [-21.73, 1.26, 42.52], [-16.15, 4.23, 40.71], [-21.73, 4.23, 40.72], [-19.87, 1.25, 38.94], [-1.26, 1.25, 38.94], [-16.15, 1.26, 38.9], [-18.01, 4.23, 37.15], [-14.29, 4.23, 37.15], [-21.73, 4.23, 37.19], [-16.17, 1.19, 35.1], [-0.42, 1.26, 35.65], [-19.72, 4.01, 33.89], [-1.3, 4.19, 33.13], [-16.11, 4.14, 33.19], [-17.86, 1.27, 31.25], [-14.31, 0.95, 31.19], [-21.24, 0.98, 32.71], [-20.69, 5.13, 29.84]], "largest_force_eV_per_A": 0.035}, "notes_on_the_results": {"warnings": ["K₃Bi's bare levels, and so the dipole, are those of its partly filled plane, and may be far from a real surface's. So may the line-up, where the crystals hardly bond.", "Spin–orbit coupling may close or invert K₃Bi's gap, so its edges may be out by a few tenths of an eV.", "The gap is broken only by edges that were corrected afterwards, with no charge allowed to follow.", "The joined cell has rearranged, moving an atom of Te in Te by 2.8 Å and an atom of K in K₃Bi by 2.9 Å, and another search could end elsewhere.", "The crystals have begun to react or mix, and the values include that. These atoms have lost at least half of their shortest bonds to their own crystal, and are bonded to the other: 2 Te of Te (from Te to Bi) and 2 K of K₃Bi (from Bi to Te).", "The comparison with measurements had no search of the whole zone, and took every spin–orbit shift from r²SCAN, so it doesn't test how the edges of Te and K₃Bi are found here."]}, "run_times": ["structure search with the learned potential PET-MAD and D3 (170 atoms): 534 s on 16 vCPUs (AMD EPYC).", "r²SCAN+rVV10 potentials and edges of a bulk crystal in our DFT code, 2 runs (3 to 8 atoms): 4 to 8 s each on 16 vCPUs (AMD EPYC).", "HSE06 band edges of a bulk crystal in our DFT code, 2 runs (3 to 8 atoms): 7 to 17 s each on 16 vCPUs (AMD EPYC).", "r²SCAN+rVV10 relaxation of a slab in our DFT code (170 atoms): 1,457 s on 60 vCPUs (AMD EPYC).", "r²SCAN+rVV10 single point of a slab in our DFT code (170 atoms): 763 s on 60 vCPUs (Intel Xeon).", "r²SCAN+rVV10 relaxation of a slab in our DFT code, 2 runs (80 to 90 atoms): 296 to 353 s each on 16 vCPUs (Intel Xeon).", "r²SCAN+rVV10 single point of a slab in our DFT code, 2 runs (80 to 90 atoms): 168 to 244 s each on 16 vCPUs (Intel Xeon).", "HSE06 band edges of Te, at listed points and over the zone, in our DFT code (3 atoms): 18 s on 16 vCPUs (AMD EPYC).", "HSE06 band edges of Te over the zone, without and with spin–orbit coupling, each started from r²SCAN, in our DFT code (3 atoms): 130 s on 16 vCPUs (Intel Xeon).", "HSE06 band edges of K₃Bi, at listed points and over the zone, in our DFT code (8 atoms): 13 s on 16 vCPUs (Intel Xeon).", "HSE06 band edges of K₃Bi over the zone, without and with spin–orbit coupling, each started from r²SCAN, in our DFT code (8 atoms): 55 s on 16 vCPUs (Intel Xeon)."]}